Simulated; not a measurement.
{"material": "Fm-3m ZrO₂(111) on Pnnm OsSb₂(110)", "family": "junctions of semiconductors and insulators", "design": {"substrate": "OsSb2", "film": "ZrO2 Fm-3m", "fit": 1}, "method": "One abrupt interface between two stoichiometric slabs in vacuum, at 0 K, with the film strained to the substrate. Each crystal was relaxed beforehand in r²SCAN+rVV10 in VASP. The learned potential PET-MAD ranked its faces and endings, and with D3 chose the arrangement, and but for a ferromagnet set the film's thinning and inner displacements and each slab's far face, which DFT holds as they are. r²SCAN+rVV10 in our DFT code (PAW, 480 eV, dipole correction) relaxed up to 6 Å on each side of the interface, and the same atoms of each slab alone, for up to three pairs of endings. The values are those of the pair with the highest work of separation less what its two cuts cost in the potential. Band edges are those of the unstrained bulk crystals in HSE06, plus any spin–orbit shift from r²SCAN in VASP, lined up by the atoms' potentials in each slab's middle, and followed to the interface along any field there.", "check_against_measurements": {"summary": "The valence offsets were compared with published measurements on 103 pairs, whatever face was measured, and the conduction offsets on 40, many of them derived from measured gaps. They were 0.91 and 0.93 eV off (root mean square). Half of the valence offsets were within 0.38 eV, but 19 missed by over 1 eV, and the worst by 3.9 eV. Sorted afterwards, those with a face that is said to be made neutral by a partly filled plane, or with a warning of a field, did no better than predicting no change, and those with a gap of over 6 eV were about 1.2 eV off. The work and the dipole are unchecked. About a fifth of the library was added after this comparison: most of its magnets, ordered alloys and semimetals, every crystal of over 24 atoms, and those with Pr, Nd or a noble gas.", "properties": {"valence offset": {"bar": "missed, with a mean error in a change of 0.92 eV, against a bar of 0.35 and 1.76 for predicting no change", "least_change_taken_as_resolved": "0.95 eV"}, "conduction offset": {"bar": "missed, with a mean error in a change of 0.70 eV, against a bar of 0.35 and 1.42 for predicting no change", "least_change_taken_as_resolved": "0.95 eV"}}}, "known_limit": "Our DFT code often warns that a k-mesh, which is shifted off Γ, lacks the crystal's symmetry. For 107 bulk crystals with that warning, the HSE06 gaps were within 0.1 eV of VASP's. Its effect on the slabs is untested.", "warnings": ["Nothing tests whether the two crystals would react, or whether this interface could be grown. Other faces, endings or oxygen contents can give very different values."], "caution": "Some of these results are doubtful; see the notes after them.", "substrate": {"formula": "OsSb2", "space_group": "Pnnm", "lattice_lengths_A": [5.95, 6.703, 3.226], "face": "(110)", "cells_in_the_ending": 1, "outer_planes_before_relaxing": "Sb, Sb at 1.3 Å, Os₂ at 2.0 Å, Sb at 2.8 Å", "hse06_gap_eV": 0.88, "spin_orbit_coupling_included": true, "bare_ionisation_energy_eV": 5.18, "bare_electron_affinity_eV": 4.29}, "film": {"formula": "ZrO2", "space_group": "Fm-3m", "lattice_lengths_A": [5.081, 5.081, 5.081], "face": "(111)", "cells_in_the_ending": 1, "outer_planes_before_relaxing": "O, Zr at 0.7 Å, O at 1.5 Å, O at 2.9 Å", "hse06_gap_eV": 5.0, "spin_orbit_coupling_included": true, "bare_ionisation_energy_eV": 7.84, "bare_electron_affinity_eV": 2.84}, "fit": "5 cells of ZrO₂(111) on 2 of OsSb₂(110), with [1-21] along [001], in 57.8 Å² and 165 atoms; the film is strained by +3.7% and −0.2% in the plane and −1.6% along its normal", "values": {"valence_offset_eV": -2.72, "conduction_offset_eV": 1.39, "work_of_separation_J_per_m2": 0.54, "shortest_distance_across_A": 2.1, "interface_dipole_eV": -0.05, "alignment": "straddling (type I), with the lower conduction edge in OsSb₂ and the higher valence edge in OsSb₂"}, "standard_errors": {}, "definitions": {"valence_offset_eV": "The film's valence edge less the substrate's.", "conduction_offset_eV": "The film's conduction edge less the substrate's.", "work_of_separation_J_per_m2": "The energy to part the interface into two relaxed slabs, with the film still strained.", "shortest_distance_across_A": "The shortest distance between an atom of the substrate and one of the film.", "interface_dipole_eV": "How far joining raises the film's levels against the substrate's, from where a common vacuum level puts them."}, "search": ["the learned potential PET-MAD, with D3's dispersion, relaxed 32 placings, and has a work of separation of 0.62 J/m² for this one", "OsSb₂ ends, before relaxing and in one cell of its face, in Sb, Sb at 1.3 Å, Os₂ at 2.0 Å, Sb at 2.8 Å", "ZrO₂ ends, before relaxing and in one cell of its face, in O, Zr at 0.7 Å, O at 1.5 Å, O at 2.9 Å"], "other_endings": [], "bonding": "shortest distance across 2.10 Å (O–Sb, the film's atom first); contacts within 1.17 times their covalent radii and 0.7 Å of both atoms' shortest: O–Sb 1.7 per nm² at 2.10 Å, Zr–Sb 1.7 per nm² at 3.26 Å", "structure": {"cell_A": [[-6.451, 0.0, 0.0], [-3.226, -8.963, 0.0], [0.0, 0.0, 56.0]], "symbols": "Sb Sb Os Os Sb Sb Sb Sb Os Os Sb Sb Sb Sb Os Os Sb Sb Sb Sb Os Os Sb Sb Sb Sb Os Os Sb Sb Sb Sb Os Os Sb Sb Sb Sb Os Os Sb Sb Sb Sb Os Os Sb Sb Sb Sb Os Os Sb Sb Sb Sb Os Os Sb Sb O Zr O O Zr O O Zr O O Zr O O Zr O O Zr O O Zr O O Zr O O Zr O O Zr O O Zr O O Zr O O Zr O O Zr O O Zr O O Zr O O Zr O O Zr O O Zr O O Zr O O Zr O O Zr O O Zr O O Zr O O Zr O O Zr O O Zr O O Zr O O Zr O O Zr O O Zr O O Zr O O Zr O O Zr O O Zr O", "substrate_atoms": 60, "positions_from_the_learned_potential_A": [[-6.45, -5.07, 6.91], [-4.84, -0.13, 7.86], [-6.45, -2.09, 8.64], [-4.84, -6.54, 8.55], [-4.84, -4.0, 9.46], [-6.45, -7.11, 10.6], [-6.45, -1.0, 11.01], [-4.84, -4.11, 12.28], [-6.45, -6.08, 13.07], [-4.84, -1.59, 13.07], [-4.84, -8.04, 13.86], [-6.45, -2.14, 15.12], [-6.45, -5.0, 15.47], [-4.84, -8.06, 16.73], [-6.45, -1.06, 17.52], [-4.84, -5.54, 17.52], [-4.84, -3.03, 18.31], [-6.45, -6.09, 19.57], [-6.45, -8.94, 19.92], [-4.84, -3.05, 21.18], [-6.45, -5.01, 21.97], [-4.84, -0.53, 21.97], [-4.84, -6.98, 22.76], [-6.45, -1.16, 24.0], [-6.45, -3.98, 24.42], [-4.78, -7.08, 25.56], [-3.22, -0.03, 26.36], [-4.87, -4.56, 26.5], [-4.86, -1.97, 27.16], [-6.45, -6.15, 27.99], [-3.23, -5.07, 6.91], [-1.61, -0.13, 7.86], [-3.23, -2.09, 8.64], [-8.07, -6.54, 8.55], [-1.61, -4.0, 9.46], [-3.23, -7.11, 10.6], [-3.23, -1.0, 11.01], [-1.61, -4.11, 12.28], [-3.23, -6.08, 13.07], [-1.61, -1.59, 13.07], [-8.06, -8.04, 13.86], [-3.23, -2.14, 15.12], [-3.23, -5.0, 15.47], [-8.06, -8.06, 16.73], [-3.23, -1.06, 17.52], [-8.06, -5.54, 17.52], [-1.61, -3.03, 18.31], [-3.23, -6.09, 19.57], [-3.23, -8.94, 19.92], [-1.61, -3.05, 21.18], [-3.23, -5.01, 21.97], [-1.61, -0.53, 21.97], [-8.06, -6.98, 22.76], [-3.22, -1.12, 24.03], [-3.21, -3.98, 24.46], [-8.14, -7.08, 25.59], [-6.49, -0.14, 26.33], [-8.03, -4.54, 26.51], [-1.62, -1.96, 27.44], [-3.22, -5.03, 28.47], [-4.58, -2.2, 49.09], [-2.2, -2.2, 48.3], [-3.43, -3.99, 47.59], [-2.28, -2.2, 46.18], [-3.37, -3.99, 45.46], [-4.43, -2.2, 44.75], [-3.31, -3.99, 43.29], [-4.39, -2.2, 42.57], [-2.25, -2.2, 41.86], [-4.38, -2.2, 40.4], [-2.24, -2.2, 39.69], [-3.32, -3.99, 38.98], [-2.23, -2.2, 37.51], [-3.32, -3.99, 36.8], [-4.4, -2.2, 36.09], [-3.39, -3.97, 34.56], [-4.39, -2.18, 33.97], [-2.08, -2.24, 33.22], [-4.2, -2.26, 31.89], [-2.28, -2.16, 31.04], [-3.64, -3.53, 29.89], [-7.8, -3.99, 49.09], [-5.43, -4.0, 48.3], [-6.65, -5.79, 47.59], [-5.51, -3.99, 46.18], [-6.59, -5.79, 45.46], [-7.65, -3.99, 44.75], [-6.54, -5.78, 43.29], [-7.62, -3.99, 42.57], [-5.47, -3.99, 41.86], [-7.61, -3.99, 40.4], [-5.47, -3.99, 39.69], [-6.55, -5.78, 38.98], [-5.46, -3.99, 37.51], [-6.54, -5.78, 36.8], [-7.62, -3.99, 36.09], [-6.47, -5.82, 34.62], [-7.61, -3.99, 33.91], [-5.62, -4.03, 33.08], [-7.79, -4.03, 31.5], [-5.48, -3.91, 31.01], [-6.31, -5.74, 30.18], [-7.8, -7.58, 49.09], [-5.43, -7.58, 48.3], [-3.43, -0.41, 47.59], [-5.51, -7.58, 46.18], [-3.37, -0.41, 45.46], [-7.65, -7.58, 44.75], [-3.31, -0.41, 43.29], [-7.62, -7.58, 42.57], [-5.47, -7.58, 41.86], [-7.61, -7.58, 40.4], [-5.47, -7.58, 39.69], [-3.32, -0.41, 38.98], [-5.46, -7.58, 37.51], [-3.32, -0.41, 36.8], [-7.62, -7.58, 36.09], [-3.3, -0.42, 34.56], [-7.62, -7.56, 33.98], [-5.33, -7.57, 33.16], [-7.44, -7.46, 31.81], [-5.33, -7.65, 31.12], [-3.33, -0.34, 30.33], [-4.58, -5.79, 49.09], [-2.2, -5.79, 48.3], [-3.43, -7.58, 47.59], [-2.28, -5.78, 46.18], [-3.37, -7.58, 45.46], [-4.43, -5.79, 44.75], [-3.31, -7.58, 43.29], [-4.39, -5.78, 42.57], [-2.25, -5.78, 41.86], [-4.38, -5.78, 40.4], [-2.24, -5.78, 39.69], [-3.32, -7.58, 38.98], [-2.23, -5.78, 37.51], [-3.32, -7.58, 36.8], [-4.4, -5.78, 36.09], [-3.26, -7.57, 34.61], [-4.38, -5.78, 33.94], [-2.18, -5.77, 33.27], [-4.2, -5.71, 31.71], [-2.18, -5.96, 31.14], [-3.19, -7.74, 30.39], [-1.35, -0.41, 49.09], [-5.43, -0.41, 48.3], [-6.65, -2.2, 47.59], [-5.51, -0.41, 46.18], [-6.59, -2.2, 45.46], [-1.2, -0.41, 44.75], [-6.54, -2.2, 43.29], [-1.16, -0.41, 42.57], [-5.47, -0.41, 41.86], [-1.16, -0.41, 40.4], [-5.47, -0.41, 39.69], [-6.55, -2.2, 38.98], [-5.46, -0.41, 37.51], [-6.54, -2.2, 36.8], [-1.17, -0.41, 36.09], [-6.44, -2.18, 34.63], [-1.11, -0.44, 33.92], [-5.47, -0.37, 33.11], [-1.21, -0.47, 31.73], [-5.35, -0.45, 31.04], [-6.3, -2.16, 30.36]], "relaxed_positions_A": [[-6.45, -5.07, 6.91], [-4.84, -0.13, 7.86], [-6.45, -2.09, 8.64], [-4.84, -6.54, 8.55], [-4.84, -4.0, 9.46], [-6.45, -7.11, 10.6], [-6.45, -1.0, 11.01], [-4.84, -4.11, 12.28], [-6.45, -6.08, 13.07], [-4.84, -1.59, 13.07], [-4.84, -8.04, 13.86], [-6.45, -2.14, 15.12], [-6.45, -5.0, 15.47], [-4.84, -8.06, 16.73], [-6.45, -1.06, 17.52], [-4.84, -5.54, 17.52], [-4.84, -3.03, 18.31], [-6.45, -6.09, 19.57], [-6.45, -8.94, 19.92], [-4.84, -3.05, 21.18], [-6.45, -5.01, 21.97], [-4.84, -0.53, 21.97], [-4.84, -6.98, 22.76], [-6.46, -1.15, 24.0], [-6.45, -3.97, 24.42], [-4.79, -7.09, 25.59], [-3.26, -0.01, 26.32], [-4.83, -4.53, 26.48], [-4.85, -1.96, 27.25], [-6.46, -6.09, 27.92], [-3.23, -5.07, 6.91], [-1.61, -0.13, 7.86], [-3.23, -2.09, 8.64], [-8.07, -6.54, 8.55], [-1.61, -4.0, 9.46], [-3.23, -7.11, 10.6], [-3.23, -1.0, 11.01], [-1.61, -4.11, 12.28], [-3.23, -6.08, 13.07], [-1.61, -1.59, 13.07], [-8.06, -8.04, 13.86], [-3.23, -2.14, 15.12], [-3.23, -5.0, 15.47], [-8.06, -8.06, 16.73], [-3.23, -1.06, 17.52], [-8.06, -5.54, 17.52], [-1.61, -3.03, 18.31], [-3.23, -6.09, 19.57], [-3.23, -8.94, 19.92], [-1.61, -3.05, 21.18], [-3.23, -5.01, 21.97], [-1.61, -0.53, 21.97], [-8.06, -6.98, 22.76], [-3.23, -1.11, 24.02], [-3.23, -3.97, 24.42], [-8.15, -7.06, 25.59], [-6.46, -0.12, 26.31], [-8.08, -4.5, 26.48], [-1.64, -1.94, 27.44], [-3.21, -5.04, 28.47], [-4.52, -2.14, 49.11], [-2.14, -2.15, 48.33], [-3.37, -3.94, 47.61], [-2.22, -2.14, 46.2], [-3.31, -3.94, 45.48], [-4.37, -2.14, 44.78], [-3.25, -3.94, 43.31], [-4.33, -2.14, 42.6], [-2.19, -2.14, 41.89], [-4.33, -2.14, 40.42], [-2.18, -2.14, 39.71], [-3.26, -3.94, 39.0], [-2.18, -2.14, 37.53], [-3.26, -3.94, 36.82], [-4.34, -2.14, 36.11], [-3.37, -3.98, 34.61], [-4.26, -2.12, 33.94], [-2.1, -2.16, 33.66], [-4.01, -2.14, 31.85], [-2.14, -2.08, 30.66], [-3.62, -3.47, 29.81], [-7.74, -3.94, 49.11], [-5.37, -3.94, 48.33], [-6.6, -5.73, 47.61], [-5.45, -3.94, 46.2], [-6.53, -5.73, 45.48], [-7.6, -3.94, 44.78], [-6.48, -5.73, 43.31], [-7.56, -3.94, 42.6], [-5.41, -3.94, 41.89], [-7.55, -3.94, 40.42], [-5.41, -3.94, 39.71], [-6.49, -5.73, 39.0], [-5.4, -3.94, 37.53], [-6.48, -5.73, 36.82], [-7.56, -3.94, 36.11], [-6.39, -5.77, 34.65], [-7.56, -3.88, 33.9], [-5.56, -3.92, 33.07], [-7.88, -3.85, 31.62], [-5.39, -3.85, 31.02], [-6.37, -5.61, 30.37], [-7.74, -7.52, 49.11], [-5.37, -7.53, 48.33], [-3.37, -0.35, 47.61], [-5.45, -7.52, 46.2], [-3.31, -0.35, 45.48], [-7.6, -7.52, 44.78], [-3.25, -0.35, 43.31], [-7.56, -7.52, 42.6], [-5.41, -7.52, 41.89], [-7.55, -7.52, 40.42], [-5.41, -7.52, 39.71], [-3.26, -0.35, 39.0], [-5.4, -7.52, 37.53], [-3.26, -0.35, 36.82], [-7.56, -7.52, 36.11], [-3.3, -0.28, 34.6], [-7.57, -7.52, 34.0], [-5.21, -7.5, 33.16], [-7.37, -7.49, 31.84], [-5.25, -7.59, 31.14], [-3.27, -0.22, 30.18], [-4.52, -5.73, 49.11], [-2.14, -5.73, 48.33], [-3.37, -7.52, 47.61], [-2.22, -5.73, 46.2], [-3.31, -7.52, 45.48], [-4.37, -5.73, 44.78], [-3.25, -7.52, 43.31], [-4.33, -5.73, 42.6], [-2.19, -5.73, 41.89], [-4.33, -5.73, 40.42], [-2.18, -5.73, 39.71], [-3.26, -7.52, 39.0], [-2.18, -5.73, 37.53], [-3.26, -7.52, 36.82], [-4.34, -5.73, 36.11], [-3.18, -7.51, 34.66], [-4.33, -5.72, 33.94], [-2.09, -5.72, 33.28], [-4.11, -5.6, 31.72], [-2.05, -5.89, 31.21], [-3.15, -7.72, 30.54], [-1.29, -0.35, 49.11], [-5.37, -0.36, 48.33], [-6.6, -2.14, 47.61], [-5.45, -0.35, 46.2], [-6.53, -2.15, 45.48], [-1.14, -0.35, 44.78], [-6.48, -2.14, 43.31], [-1.11, -0.35, 42.6], [-5.41, -0.35, 41.89], [-1.1, -0.35, 40.42], [-5.41, -0.35, 39.71], [-6.49, -2.14, 39.0], [-5.4, -0.35, 37.53], [-6.48, -2.14, 36.82], [-1.11, -0.35, 36.11], [-6.32, -2.13, 34.67], [-1.05, -0.41, 33.91], [-5.46, -0.35, 33.09], [-1.38, -0.52, 31.81], [-5.16, -0.4, 31.01], [-6.3, -2.09, 30.41]], "largest_force_eV_per_A": 0.071}, "notes_on_the_results": {"warnings": ["Alone, the slab of OsSb₂ has states deep in its gap, as a face that isn't fully reconstructed does. Its bare levels, the dipole and the work may therefore be far from a real surface's.", "The joined cell has next to no gap in r²SCAN, so the offsets depend on how the states there are filled."]}, "run_times": ["structure search with the learned potential PET-MAD and D3 (165 atoms): 350 s on 16 vCPUs (AMD EPYC).", "r²SCAN+rVV10 potentials and edges of a bulk crystal in our DFT code, 2 runs (3 to 6 atoms): 3 to 4 s each on 16 vCPUs (AMD EPYC).", "HSE06 band edges of a bulk crystal in our DFT code, 2 runs (3 to 6 atoms): 7 to 11 s each on 16 vCPUs (AMD EPYC, Intel Xeon).", "r²SCAN+rVV10 relaxation of a slab in our DFT code, 3 runs (60 to 165 atoms): 84 to 1,005 s each on 16 vCPUs (AMD EPYC, Intel Xeon).", "r²SCAN+rVV10 single point of a slab in our DFT code, 3 runs (60 to 165 atoms): 60 to 486 s each on 16 vCPUs (AMD EPYC, Intel Xeon)."]}